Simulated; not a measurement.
{"series": "Adsorption of PH3 on hydroxylated HfO₂", "what_changes": "its form and face", "about": "These values are gathered from the members' own records, and the series may have further members that aren't given here. A pair of members is compared in the methods that have both. The methods disagree on it if two put it in opposite orders, each by more than any stated margin, and it's otherwise too close to tell if one is within that margin. Signs are counted likewise. A percentage is null where the mean size is within the margin. Agreement between methods doesn't show that they're right.", "quantities": [{"quantity": "adsorption energy, in eV", "methods_and_checks": ["Plane-wave PAW DFT, with one adsorbate in a periodic slab's cell. A learned potential proposed the poses, r²SCAN+rVV10 relaxed the best, and the other functionals took its lowest structure, which they relaxed again on metals and left as it was elsewhere, so another form may be lower in them. Each value is for the lowest structure found in which the adsorbate stays whole, counted from the clean slab and the free adsorbate, and is negative for binding. A member that reacted in every start, or in effect in its lowest structure, is missing. Reactions weren't searched for and no barrier was calculated, so a member with no remark on a lower product may be only metastable too. Members can also differ in their cell, as each one's coverage shows, and unlike surfaces in their slab's thickness and in how fully they're ended."], "members": [{"member": "hydroxylated monoclinic HfO₂(-111), with 2.3 terminal OH and 2.3 bridging OH per nm²", "note": "0.8 per nm²; P bonded to the surface's Hf at 2.88 Å; its class is unchecked against measurements", "r²SCAN+rVV10": -0.78, "rev-vdW-DF2": -0.67, "RPBE-D3": -0.66, "HSE06-D3": -0.87, "ωB97M-V": -0.8}, {"member": "hydroxylated monoclinic HfO₂(001), with 7.6 bridging OH per nm²", "note": "0.9 per nm²; P bonded to the surface's Hf at 2.96 Å; its class is unchecked against measurements", "r²SCAN+rVV10": -0.56, "rev-vdW-DF2": -0.46, "RPBE-D3": -0.42, "HSE06-D3": -0.63, "ωB97M-V": -0.55}, {"member": "amorphous HfO₂ with 6.7 OH per nm²", "note": "0.8 per nm²; P bonded to the surface's Hf at 2.98 Å, reaching below the outermost atoms; its class is unchecked against measurements", "r²SCAN+rVV10": -0.59, "rev-vdW-DF2": -0.5, "RPBE-D3": -0.53, "HSE06-D3": -0.7, "ωB97M-V": -0.61}], "agreement": {"margin": 0.05, "all methods": {"on_each_member's_sign": {"agree": 3, "disagree": 0}, "on_each_pair's_order": {"agree": 2, "disagree": 0, "too_close_to_tell": 1}}, "rev-vdW-DF2 against r²SCAN+rVV10": {"on_each_member's_sign": {"agree": 3, "disagree": 0}, "on_each_pair's_order": {"agree": 2, "disagree": 0, "too_close_to_tell": 1}, "mean_difference": 0.1, "mean_absolute_difference_as_percent_of_the_mean_size": 15.5, "mean_absolute_difference_in_changes_between_members_as_percent_of_their_mean_size": 9.1}, "RPBE-D3 against r²SCAN+rVV10": {"on_each_member's_sign": {"agree": 3, "disagree": 0}, "on_each_pair's_order": {"agree": 2, "disagree": 0, "too_close_to_tell": 1}, "mean_difference": 0.107, "mean_absolute_difference_as_percent_of_the_mean_size": 16.6, "mean_absolute_difference_in_changes_between_members_as_percent_of_their_mean_size": 36.4}, "HSE06-D3 against r²SCAN+rVV10": {"on_each_member's_sign": {"agree": 3, "disagree": 0}, "on_each_pair's_order": {"agree": 2, "disagree": 0, "too_close_to_tell": 1}, "mean_difference": -0.09, "mean_absolute_difference_as_percent_of_the_mean_size": 14.0, "mean_absolute_difference_in_changes_between_members_as_percent_of_their_mean_size": 18.2}, "ωB97M-V against r²SCAN+rVV10": {"on_each_member's_sign": {"agree": 3, "disagree": 0}, "on_each_pair's_order": {"agree": 2, "disagree": 0, "too_close_to_tell": 1}, "mean_difference": -0.01, "mean_absolute_difference_as_percent_of_the_mean_size": 2.6, "mean_absolute_difference_in_changes_between_members_as_percent_of_their_mean_size": 13.6}}}]}